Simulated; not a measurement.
{"material": "Pm-3m ErMg(110) on R-3m Bi₂Te₂Se(0001)", "family": "metals on semiconductors and insulators", "design": {"substrate": "Bi2Te2Se", "film": "ErMg", "fit": 1}, "method": "One abrupt interface between two stoichiometric slabs in vacuum, at 0 K, with the film strained to the substrate. Indices are on the axes of each space group's standard setting. Each crystal was relaxed beforehand in r²SCAN+rVV10 in VASP. The learned potential PET-MAD ranked its faces and endings, and with D3 chose the arrangement, and but for magnetic metals and some other magnets set the film's thinning and inner displacements and each slab's far face, which DFT holds as they are. r²SCAN+rVV10 in our DFT code (PAW, 480 eV, dipole correction) relaxed up to 6 Å on each side of the interface, and the same atoms of each slab alone, for up to three pairs of endings. The values are those of the pair with the highest work of separation less the cost of its two cuts, which is the potential's less what the bare slabs gain in DFT. Band edges are those of the unstrained bulk crystals in HSE06, plus any spin–orbit shift, lined up by the atoms' potentials in each slab's middle, and followed to the interface along any field there. The spin–orbit shifts of Bi₂Te₂Se are HSE06's own, on that build. They're how far the whole zone's edges move, against the mean potential, when the coupling is turned on.", "check_against_measurements": {"summary": "The barriers were compared with published measurements on 249 pairs, whatever face was measured and with a pair's two barriers related by its measured gap, and were 0.45 eV off for electrons and 0.53 for holes (root mean square), with the largest misses on wide gaps. Their differences between two substrates under one metal beat predicting none, though for electrons only narrowly without the gaps of over 5 eV, but those between two metals on one substrate didn't: they were 0.44 eV off against 0.38, though 70% of those measured at 0.2 eV or more had the right sign. The works were compared with those of 62 pairs, mostly from liquid drops on ceramics or glass and then raised by 28% (the median by which the solid metals' calculated surface energies exceed their liquids' measured surface tensions), and were 0.76 J/m² too high on average, most of all on nitrides, SiC and diamond, and their differences were worse than predicting none (1.04 against 0.54 J/m²). The dipole is unchecked. Where two metals' barriers were calculated to differ by 0.65 eV or more, the measured difference was typically a third of that, so a ranking of metals is the calculation's, and may not hold in real contacts. The 25 electron barriers that were calculated at 0.6 eV or less, with 1.5 eV or more for holes, were 0.5 eV too low on average. About a fifth of the library was added after this comparison: most of its magnets, ordered alloys and semimetals, every crystal of over 24 atoms, and those with Pr, Nd or a noble gas. Eleven electron barriers with those metals, seven of them Cr's, were then 0.77 eV off, or 0.43 without Cr on BN, which was 2.2 eV too low. Three more were stopped unfinished.", "properties": {"electron barrier": {"bar": "missed, with an error in a change of substrate of 0.63 eV, against a bar of 0.40 and 1.31 for predicting no change", "least_change_taken_as_resolved": "0.65 eV"}, "hole barrier": {"bar": "missed, with an error in a change of substrate of 0.80 eV, against a bar of 0.40 and 1.71 for predicting no change", "least_change_taken_as_resolved": "0.8 eV"}}, "failed": {"a barrier's change between two metals on one substrate": "an error of 0.44 eV, against a bar of 0.40 and 0.38 for predicting no change", "work of separation": "an error in a change of 1.04 J/m², against a bar of 0.45 and 0.54 for predicting no change"}}, "known_limit": "Against measurements of liquid metals on crystals with a gap, this method's works of separation did worse than predicting no change. They are those of ideal, clean faces, and can be many times the measured ones, above all on diamond, SiC and nitrides. Where our DFT code holds a lanthanide's 4f shell in the core, it uses pslibrary's PAW files with an added f projector. That projector was set by agreement with VASP, so a repeat in VASP isn't wholly independent. Our DFT code often warns that a k-mesh, which is shifted off Γ, lacks the crystal's symmetry. For 107 bulk crystals with that warning, the HSE06 gaps were within 0.1 eV of VASP's. Its effect on the slabs is untested.", "warnings": ["The 4f electrons of Er are held in the core, as for a trivalent atom, by pslibrary's PAW files with an added f projector that was set by agreement with VASP.", "Nothing tests how far the two crystals would react in time, or whether this interface could be grown. Other faces, endings or oxygen contents can give very different values."], "caution": "Some of these results are doubtful; see the notes after them.", "substrate": {"formula": "Bi2Te2Se", "space_group": "R-3m", "lattice_lengths_A": [4.306, 4.306, 30.945], "face": "(0001)", "cells_in_the_ending": 1, "outer_planes_before_relaxing": "Te, Bi at 1.8 Å", "on_the_relaxed_bare_face": "each element's outermost atom lies at a depth of 0.0 Å for Te, 1.8 Å for Bi and 3.6 Å for Se", "hse06_gap_eV": 0.24, "r2scan_rvv10_gap_without_spin_orbit_coupling_eV": 0.54, "spin_orbit_coupling_included": true, "bare_ionisation_energy_eV": 5.41, "bare_electron_affinity_eV": 5.17}, "film": {"formula": "ErMg", "space_group": "Pm-3m", "lattice_lengths_A": [3.749, 3.749, 3.749], "face": "(110)", "cells_in_the_ending": 1, "outer_planes_before_relaxing": "ErMg, ErMg at 2.7 Å", "on_the_relaxed_bare_face": "each element's outermost atom lies at a depth of 0.0 Å for Mg and 0.3 Å for Er", "note": "The lattice lengths are the unstrained crystal's, and the bare levels the strained film's.", "bare_work_function_eV": 3.8}, "fit": "4 cells of ErMg(110) on 5 of Bi₂Te₂Se(0001), with [001] along [10-10], in 80.3 Å² and 115 atoms; the film is strained by +1.5% and −0.5% in the plane and +0.3% along its normal", "values": {"electron_barrier_eV": null, "hole_barrier_eV": null, "work_of_separation_J_per_m2": 1.56, "shortest_distance_across_A": 2.68, "interface_dipole_eV": null}, "standard_errors": {"electron_barrier_eV": null, "hole_barrier_eV": null, "interface_dipole_eV": null}, "definitions": {"electron_barrier_eV": "The substrate's conduction edge less the Fermi level.", "hole_barrier_eV": "The Fermi level less the substrate's valence edge.", "work_of_separation_J_per_m2": "The energy to part the interface into two relaxed slabs, with the film still strained.", "shortest_distance_across_A": "The shortest distance between an atom of the substrate and one of the film.", "interface_dipole_eV": "How far joining raises the film's levels against the substrate's, from where a common vacuum level puts them.", "standard_errors": "Rough allowances for tied endings, a field in a slab, charge in r²SCAN's bands or a semimetal's gap on the k-mesh. They aren't statistical, and leave out the method's own error."}, "search": ["the learned potential PET-MAD, with D3's dispersion, relaxed 32 placings, and has a work of separation of 1.60 J/m² for this one", "Bi₂Te₂Se ends, before relaxing and in one cell of its face, in Te, Bi at 1.8 Å", "ErMg ends, before relaxing and in one cell of its face, in ErMg, ErMg at 2.7 Å", "the potential has no spin, and was given Y in place of Er"], "other_endings": [], "bonding": "shortest distance across 2.68 Å (Mg–Te, the film's atom first); contacts within 1.17 times their covalent radii and 0.7 Å of both atoms' shortest: Mg–Te 5.0 per nm² at 2.68–2.86 Å, Er–Te 12.5 per nm² at 2.92–3.24 Å, Mg–Bi 1.2 per nm² at 3.28 Å", "structure": {"cell_A": [[0.0, 7.459, 0.0], [-10.766, -3.729, 0.0], [0.0, 0.0, 56.0]], "symbols": "Te Bi Se Bi Te Te Bi Se Bi Te Te Bi Se Bi Te Te Bi Se Bi Te Te Bi Se Bi Te Te Bi Se Bi Te Te Bi Se Bi Te Te Bi Se Bi Te Te Bi Se Bi Te Te Bi Se Bi Te Te Bi Se Bi Te Te Bi Se Bi Te Te Bi Se Bi Te Te Bi Se Bi Te Te Bi Se Bi Te Er Mg Er Mg Er Mg Er Mg Er Mg Er Mg Er Mg Er Mg Er Mg Er Mg Er Mg Er Mg Er Mg Er Mg Er Mg Er Mg Er Mg Er Mg Er Mg Er Mg", "substrate_atoms": 75, "positions_from_the_learned_potential_A": [[-8.6, 0.0, 7.41], [-6.45, 1.25, 9.16], [-8.61, 2.49, 11.01], [-4.31, 0.0, 12.85], [-6.46, 1.24, 14.61], [-8.61, 2.49, 17.71], [-4.31, 0.0, 19.47], [-6.46, 1.24, 21.32], [-8.61, 2.49, 23.16], [-6.46, 3.73, 24.92], [-6.46, 1.24, 28.03], [-8.61, 2.49, 29.79], [-8.62, 0.13, 31.66], [-6.72, 1.53, 33.46], [-8.75, 0.76, 36.8], [-4.3, 0.0, 7.41], [-2.15, 1.25, 9.16], [-4.3, 2.49, 11.01], [-0.0, 0.0, 12.85], [-2.15, 1.24, 14.61], [-4.31, 2.49, 17.71], [-0.0, 0.0, 19.47], [-2.15, 1.24, 21.32], [-4.31, 2.49, 23.16], [-2.15, 3.73, 24.92], [-2.15, 1.24, 28.03], [-4.31, 2.49, 29.79], [-4.31, -0.13, 31.62], [-2.12, 1.27, 33.3], [-4.37, 2.41, 35.38], [-6.45, 3.73, 7.41], [-4.3, 4.98, 9.16], [-6.45, -1.24, 11.01], [-2.15, 3.73, 12.85], [-4.31, 4.97, 14.61], [-6.46, -1.24, 17.71], [-2.15, 3.73, 19.47], [-4.31, 4.97, 21.32], [-6.46, -1.24, 23.16], [-4.31, -0.0, 24.92], [-4.31, 4.97, 28.03], [-6.46, -1.24, 29.79], [-6.38, 3.76, 31.68], [-4.35, 5.02, 33.26], [-6.38, -1.26, 35.12], [-10.76, -3.72, 7.41], [-8.61, -2.48, 9.16], [-10.76, -1.24, 11.01], [-6.46, 3.73, 12.85], [-8.61, -2.49, 14.61], [-10.77, -1.24, 17.71], [-6.46, 3.73, 19.47], [-8.61, -2.49, 21.32], [-0.0, 2.49, 23.16], [-8.61, -0.0, 24.92], [-8.61, -2.49, 28.03], [-0.0, 2.49, 29.79], [-0.08, 0.0, 31.68], [-8.54, 3.65, 34.99], [-0.13, 2.43, 35.13], [-2.14, 3.73, 7.41], [-10.76, 1.25, 9.16], [-2.15, 6.22, 11.01], [-8.61, 0.0, 12.85], [-0.0, 4.97, 14.61], [-2.15, 6.22, 17.71], [-8.61, 0.0, 19.47], [-0.0, 4.97, 21.32], [-2.15, 6.22, 23.16], [-0.0, 7.46, 24.92], [-10.77, 1.24, 28.03], [-2.15, 6.22, 29.79], [-2.17, 3.6, 31.66], [-10.46, 1.54, 33.46], [-2.05, 6.14, 35.42], [-5.98, 0.64, 48.42], [-3.29, 6.24, 48.59], [-3.29, 0.64, 45.89], [-5.98, -1.22, 45.8], [-5.98, 0.64, 43.15], [-3.29, 6.23, 43.15], [-3.34, 0.63, 40.58], [-6.02, -1.28, 40.26], [-5.91, 0.66, 37.55], [-3.21, -1.09, 38.06], [-0.6, 0.64, 48.42], [-8.67, 2.51, 48.59], [-8.67, 4.37, 45.89], [-0.59, 6.24, 45.8], [-0.6, 0.64, 43.15], [-8.67, 2.51, 43.15], [-8.68, 4.38, 40.72], [-0.6, 6.3, 40.28], [-0.56, 0.55, 37.45], [-8.41, 3.03, 38.07], [-5.98, 4.37, 48.42], [-3.29, 2.51, 48.59], [-3.29, 4.37, 45.89], [-5.98, 2.51, 45.8], [-5.98, 4.37, 43.15], [-3.29, 2.51, 43.15], [-3.25, 4.36, 40.51], [-5.98, 2.57, 40.24], [-5.62, 4.37, 37.42], [-3.22, 2.32, 38.05], [-0.6, 4.37, 48.42], [-8.67, -1.22, 48.59], [-8.67, 0.64, 45.89], [-0.59, 2.51, 45.8], [-0.6, 4.37, 43.15], [-8.67, -1.22, 43.15], [-8.7, 0.67, 40.36], [-0.57, 2.41, 40.29], [-0.77, 4.28, 37.61], [-8.52, -1.61, 38.09]], "relaxed_positions_A": [[-8.6, 0.0, 7.41], [-6.45, 1.25, 9.16], [-8.61, 2.49, 11.01], [-4.31, 0.0, 12.85], [-6.46, 1.24, 14.61], [-8.61, 2.49, 17.71], [-4.31, 0.0, 19.47], [-6.46, 1.24, 21.32], [-8.61, 2.49, 23.16], [-6.46, 3.73, 24.92], [-6.46, 1.24, 28.03], [-8.61, 2.49, 29.79], [-8.62, 0.09, 31.57], [-6.91, 1.77, 33.54], [-8.61, 0.7, 36.31], [-4.3, 0.0, 7.41], [-2.15, 1.25, 9.16], [-4.3, 2.49, 11.01], [0.0, 0.0, 12.85], [-2.15, 1.24, 14.61], [-4.31, 2.49, 17.71], [0.0, 0.0, 19.47], [-2.15, 1.24, 21.32], [-4.31, 2.49, 23.16], [-2.15, 3.73, 24.92], [-2.15, 1.24, 28.03], [-4.31, 2.49, 29.79], [-4.33, -0.16, 31.7], [-2.29, 1.25, 33.35], [-4.58, 2.42, 35.36], [-6.45, 3.73, 7.41], [-4.3, 4.98, 9.16], [-6.45, -1.24, 11.01], [-2.15, 3.73, 12.85], [-4.31, 4.97, 14.61], [-6.46, -1.24, 17.71], [-2.15, 3.73, 19.47], [-4.31, 4.97, 21.32], [-6.46, -1.24, 23.16], [-4.31, 0.0, 24.92], [-4.31, 4.97, 28.03], [-6.46, -1.24, 29.79], [-6.33, 3.74, 31.66], [-4.18, 4.98, 33.36], [-5.86, -1.32, 35.47], [-10.76, -3.72, 7.41], [-8.61, -2.48, 9.16], [-10.76, -1.24, 11.01], [-6.46, 3.73, 12.85], [-8.61, -2.49, 14.61], [-10.77, -1.24, 17.71], [-6.46, 3.73, 19.47], [-8.61, -2.49, 21.32], [0.0, 2.49, 23.16], [-8.61, 0.0, 24.92], [-8.61, -2.49, 28.03], [0.0, 2.49, 29.79], [-0.13, 0.02, 31.65], [-8.63, 4.07, 34.75], [-0.62, 2.42, 35.48], [-2.14, 3.73, 7.41], [-10.76, 1.25, 9.16], [-2.15, 6.22, 11.01], [-8.61, 0.0, 12.85], [0.0, 4.97, 14.61], [-2.15, 6.22, 17.71], [-8.61, 0.0, 19.47], [0.0, 4.97, 21.32], [-2.15, 6.22, 23.16], [0.0, 7.46, 24.92], [-10.77, 1.24, 28.03], [-2.15, 6.22, 29.79], [-2.13, 3.58, 31.7], [-10.34, 1.76, 33.52], [-1.88, 6.15, 35.36], [-5.92, 0.64, 48.27], [-3.23, 6.24, 48.44], [-3.23, 0.64, 45.75], [-5.92, -1.22, 45.65], [-5.92, 0.64, 43.0], [-3.23, 6.23, 43.0], [-3.24, 0.64, 40.35], [-5.94, -1.23, 40.3], [-5.87, 0.7, 37.67], [-3.31, -1.22, 37.82], [-0.54, 0.64, 48.27], [-8.61, 2.51, 48.44], [-8.61, 4.37, 45.75], [-0.54, 6.24, 45.65], [-0.54, 0.64, 43.0], [-8.62, 2.51, 43.0], [-8.62, 4.37, 40.5], [-0.53, 6.23, 40.35], [-0.67, 0.54, 37.73], [-8.58, 2.91, 37.82], [-5.92, 4.37, 48.27], [-3.23, 2.51, 48.44], [-3.23, 4.37, 45.75], [-5.92, 2.51, 45.65], [-5.92, 4.37, 43.0], [-3.23, 2.51, 43.0], [-3.21, 4.37, 40.35], [-5.93, 2.51, 40.35], [-5.72, 4.28, 37.73], [-3.1, 2.48, 37.81], [-0.54, 4.37, 48.27], [-8.61, -1.22, 48.44], [-8.61, 0.64, 45.75], [-0.54, 2.51, 45.65], [-0.54, 4.37, 43.0], [-8.62, -1.22, 43.0], [-8.61, 0.65, 40.28], [-0.52, 2.5, 40.3], [-0.57, 4.44, 37.67], [-8.58, -1.58, 37.82]], "largest_force_eV_per_A": 0.06}, "notes_on_the_results": {"warnings": ["Spin–orbit coupling may close or invert Bi₂Te₂Se's gap, so its edges may be out by a few tenths of an eV.", "The Fermi level has reached r²SCAN's own conduction band, whose carriers hold it back, so the barriers are less sure. The edges are read just behind the relaxed atoms.", "The joined cell has rearranged, moving an atom of Te in Bi₂Te₂Se by 2.1 Å, and another search could end elsewhere.", "The comparison with measurements had no search of the whole zone, and took every spin–orbit shift from r²SCAN, so it doesn't test how the edges of Bi₂Te₂Se are found here."], "why_null": "Values of electron_barrier_eV, hole_barrier_eV and interface_dipole_eV that aren't known to be sound are left out."}, "run_times": ["structure search with the learned potential PET-MAD and D3 (115 atoms): 229 s on 16 vCPUs (AMD EPYC).", "r²SCAN+rVV10 potentials and edges of a bulk crystal in our DFT code (5 atoms): 8 s on 16 vCPUs (AMD EPYC).", "HSE06 band edges of a bulk crystal in our DFT code (5 atoms): 10 s on 16 vCPUs (AMD EPYC).", "r²SCAN+rVV10 relaxation of a slab in our DFT code, 3 runs (40 to 115 atoms): 42 to 991 s each on 16 vCPUs (AMD EPYC, Intel Xeon).", "r²SCAN+rVV10 single point of a slab in our DFT code (115 atoms): 363 s on 60 vCPUs (Intel Xeon).", "r²SCAN+rVV10 single point of a slab in our DFT code, 2 runs (40 to 75 atoms): 171 to 214 s each on 16 vCPUs (AMD EPYC, Intel Xeon).", "HSE06 band edges of Bi₂Te₂Se, at listed points and over the zone, in our DFT code (5 atoms): 17 s on 16 vCPUs (Intel Xeon).", "HSE06 band edges of Bi₂Te₂Se over the zone, without and with spin–orbit coupling, each started from r²SCAN, in our DFT code (5 atoms): 172 s on 16 vCPUs (Intel Xeon)."]}